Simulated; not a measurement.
{"formula": "Sr3Ni2Si3", "space_group": "Cmcm", "property": "Bader charges", "method": {"name": "r²SCAN, with Bader's analysis of the density", "program": "our DFT code", "known_error": "In our tests on over 100 crystals, our DFT code's and VASP's mean charges of an element differed by 0.01 e in the median, and by about 0.3 e at most, in perchlorates, where our DFT code's match a calculation with all the electrons."}, "notes": ["Sites are numbered by element in the order of the structure's list, and are given only where an element's atoms differ by 0.05 e or more.", "A Bader charge is not an oxidation state: in a salt it's usually smaller, and in an alloy it also counts how the atoms share the space.", "Our own script averages the atoms' charges, and gives any maximum of the density on a bond between two like atoms of a non-metal or metalloid to those atoms.", "Electrons between the atoms, as in an electride, count as an atom's unless the density has a maximum there."], "caution": "The crystal's structure or ground state is in some doubt; see the notes after the results.", "values": {"mean_charges_e": {"Sr": 1.29, "Ni": -0.84, "Si": -0.73}, "charges_of_unlike_sites_e": {"Si1": -1.31, "Si2": -0.44}, "mean_basin_volumes_Å3": {"Sr": 20.1, "Ni": 18.9, "Si": 26.1}}, "structure": {"cell": {"a": 4.082, "b": 11.495, "c": 15.044}, "sites": [["Sr", "4c", 0, 0.1506, 0.25], ["Sr", "8f", 0, 0.4486, 0.1056], ["Ni", "8f", 0, 0.2539, 0.6068], ["Si", "4c", 0, 0.8448, 0.25], ["Si", "8f", 0, 0.191, 0.0386]], "relaxed_in": "r²SCAN", "starting_structure": "a guess, made by putting other elements into a known structure and scaling its cell"}, "ground_state": {"method": "r²SCAN", "program": "our DFT code", "energy_above_hull_meV_per_atom": 129, "magnetic_order": "none"}, "notes_on_the_results": {"notes": ["The remaining notes are on the crystal's structure and ground state.", "The crystal's relaxation moved far from the starting structure."]}, "run_times": {"this_property": ["Our DFT code, r²SCAN single point with Bader charges (16 atoms, 288 k-points): 19 s on 16 vCPUs (AMD EPYC)."]}}